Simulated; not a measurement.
{"material": "Fm-3m ScAs(100) on I4/mmm Ba₃In₂O₆(001)", "family": "metals on semiconductors and insulators", "design": {"substrate": "Ba3In2O6", "film": "ScAs", "fit": 1}, "method": "One abrupt interface between two stoichiometric slabs in vacuum, at 0 K, with the film strained to the substrate. Indices are on the axes of each space group's standard setting. Each crystal was relaxed beforehand in r²SCAN+rVV10 in VASP. The learned potential PET-MAD ranked its faces and endings, and with D3 chose the arrangement, and but for magnetic metals and some other magnets set the film's thinning and inner displacements and each slab's far face, which DFT holds as they are. r²SCAN+rVV10 in our DFT code (PAW, 480 eV, dipole correction) relaxed up to 6 Å on each side of the interface, and the same atoms of each slab alone, for up to three pairs of endings. The values are those of the pair with the highest work of separation less the cost of its two cuts, which is the potential's less what the bare slabs gain in DFT. Band edges are those of the unstrained bulk crystals in HSE06, plus any spin–orbit shift from r²SCAN in VASP, lined up by the atoms' potentials in each slab's middle, and followed to the interface along any field there.", "check_against_measurements": {"summary": "The barriers were compared with published measurements on 249 pairs, whatever face was measured and with a pair's two barriers related by its measured gap, and were 0.45 eV off for electrons and 0.53 for holes (root mean square), with the largest misses on wide gaps. Their differences between two substrates under one metal beat predicting none, though for electrons only narrowly without the gaps of over 5 eV, but those between two metals on one substrate didn't: they were 0.44 eV off against 0.38, though 70% of those measured at 0.2 eV or more had the right sign. The works were compared with those of 62 pairs, mostly from liquid drops on ceramics or glass and then raised by 28% (the median by which the solid metals' calculated surface energies exceed their liquids' measured surface tensions), and were 0.76 J/m² too high on average, most of all on nitrides, SiC and diamond, and their differences were worse than predicting none (1.04 against 0.54 J/m²). The dipole is unchecked. Where two metals' barriers were calculated to differ by 0.65 eV or more, the measured difference was typically a third of that, so a ranking of metals is the calculation's, and may not hold in real contacts. The 25 electron barriers that were calculated at 0.6 eV or less, with 1.5 eV or more for holes, were 0.5 eV too low on average. About a fifth of the library was added after this comparison: most of its magnets, ordered alloys and semimetals, every crystal of over 24 atoms, and those with Pr, Nd or a noble gas. Eleven electron barriers with those metals, seven of them Cr's, were then 0.77 eV off, or 0.43 without Cr on BN, which was 2.2 eV too low. Three more were stopped unfinished.", "properties": {"electron barrier": {"bar": "missed, with an error in a change of substrate of 0.63 eV, against a bar of 0.40 and 1.31 for predicting no change", "least_change_taken_as_resolved": "0.65 eV"}, "hole barrier": {"bar": "missed, with an error in a change of substrate of 0.80 eV, against a bar of 0.40 and 1.71 for predicting no change", "least_change_taken_as_resolved": "0.8 eV"}}, "failed": {"a barrier's change between two metals on one substrate": "an error of 0.44 eV, against a bar of 0.40 and 0.38 for predicting no change", "work of separation": "an error in a change of 1.04 J/m², against a bar of 0.45 and 0.54 for predicting no change"}}, "known_limit": "Against measurements of liquid metals on crystals with a gap, this method's works of separation did worse than predicting no change. They are those of ideal, clean faces, and can be many times the measured ones, above all on diamond, SiC and nitrides. Our DFT code often warns that a k-mesh, which is shifted off Γ, lacks the crystal's symmetry. For 107 bulk crystals with that warning, the HSE06 gaps were within 0.1 eV of VASP's. Its effect on the slabs is untested.", "warnings": ["Nothing tests how far the two crystals would react in time, or whether this interface could be grown. Other faces, endings or oxygen contents can give very different values."], "caution": "Some of these results are doubtful; see the notes after them.", "substrate": {"formula": "Ba3In2O6", "space_group": "I4/mmm", "lattice_lengths_A": [4.193, 4.193, 21.545], "face": "(001)", "cells_in_the_ending": 1, "outer_planes_before_relaxing": "O, Ba at 0.3 Å, In at 2.1 Å, O₂ at 2.5 Å", "on_the_relaxed_bare_face": "each element's outermost atom lies at a depth of 0.0 Å for O, 0.3 Å for Ba and 2.0 Å for In", "hse06_gap_eV": 2.12, "r2scan_rvv10_gap_without_spin_orbit_coupling_eV": 1.33, "spin_orbit_coupling_included": true, "bare_ionisation_energy_eV": 5.0, "bare_electron_affinity_eV": 2.89}, "film": {"formula": "ScAs", "space_group": "Fm-3m", "lattice_lengths_A": [5.47, 5.47, 5.47], "face": "(100)", "cells_in_the_ending": 1, "outer_planes_before_relaxing": "ScAs, ScAs at 2.7 Å", "on_the_relaxed_bare_face": "each element's outermost atom lies at a depth of 0.0 Å for As and 0.2 Å for Sc", "note": "The lattice lengths are the unstrained crystal's, and the bare levels the strained film's.", "bare_work_function_eV": 4.35}, "fit": "5 cells of ScAs(100) on 4 of Ba₃In₂O₆(001), with [031] along [010], in 70.3 Å² and 182 atoms; the film is strained by −3.0% and −3.0% in the plane and +1.4% along its normal", "values": {"electron_barrier_eV": -0.03, "hole_barrier_eV": 2.15, "work_of_separation_J_per_m2": 0.84, "shortest_distance_across_A": 2.0, "interface_dipole_eV": 1.49}, "standard_errors": {"electron_barrier_eV": 0.2, "hole_barrier_eV": 0.2, "interface_dipole_eV": 0.2}, "definitions": {"electron_barrier_eV": "The substrate's conduction edge less the Fermi level.", "hole_barrier_eV": "The Fermi level less the substrate's valence edge.", "work_of_separation_J_per_m2": "The energy to part the interface into two relaxed slabs, with the film still strained.", "shortest_distance_across_A": "The shortest distance between an atom of the substrate and one of the film.", "interface_dipole_eV": "How far joining raises the film's levels against the substrate's, from where a common vacuum level puts them.", "standard_errors": "Rough allowances for tied endings, a field in a slab, charge in r²SCAN's bands or a semimetal's gap on the k-mesh. They aren't statistical, and leave out the method's own error."}, "search": ["the learned potential PET-MAD, with D3's dispersion, relaxed 32 placings, and has a work of separation of 1.04 J/m² for this one", "Ba₃In₂O₆ ends, before relaxing and in one cell of its face, in O, Ba at 0.3 Å, In at 2.1 Å, O₂ at 2.5 Å", "ScAs ends, before relaxing and in one cell of its face, in ScAs, ScAs at 2.7 Å"], "other_endings": [], "bonding": "shortest distance across 2.00 Å (Sc–O, the film's atom first); contacts within 1.17 times their covalent radii and 0.7 Å of both atoms' shortest: Sc–O 2.8 per nm² at 2.00 Å, As–Ba 8.5 per nm² at 3.33–3.85 Å, Sc–Ba 5.7 per nm² at 3.60–4.02 Å", "structure": {"cell_A": [[8.385, 0.0, 0.0], [0.0, 8.385, 0.0], [0.0, 0.0, 57.6]], "symbols": "O Ba In O O Ba O O In Ba O O Ba In O O Ba O O In Ba O O Ba In O O Ba O O In Ba O O Ba In O O Ba O O In Ba O O Ba In O O Ba O O In Ba O O Ba In O O Ba O O In Ba O O Ba In O O Ba O O In Ba O O Ba In O O Ba O O In Ba O O Ba In O O Ba O O In Ba O O Ba In O O Ba O O In Ba O O Ba In O O Ba O O In Ba O O Ba In O O Ba O O In Ba O Sc As Sc As Sc As Sc As Sc As Sc As Sc As Sc As Sc As Sc As Sc As Sc As Sc As Sc As Sc As Sc As Sc As Sc As Sc As Sc As Sc As Sc As Sc As Sc As Sc As", "substrate_atoms": 132, "positions_from_the_learned_potential_A": [[2.09, 2.1, 6.72], [0.0, 8.38, 7.04], [2.1, 2.1, 8.78], [2.1, 0.0, 9.18], [8.38, 2.1, 9.17], [8.38, 8.38, 10.98], [2.1, 0.0, 12.8], [0.0, 2.1, 12.8], [2.1, 2.1, 13.19], [0.0, 0.0, 14.94], [2.1, 2.1, 15.27], [0.0, 0.0, 17.48], [2.1, 2.1, 17.82], [4.19, 4.19, 19.56], [0.0, 2.1, 19.96], [2.1, 0.0, 19.96], [2.1, 2.1, 21.76], [0.0, 2.1, 23.57], [2.1, 0.0, 23.57], [0.0, 0.0, 23.96], [2.1, 2.1, 25.71], [4.19, 4.19, 26.05], [2.1, 2.1, 28.25], [0.0, 0.0, 28.59], [2.1, 2.1, 30.34], [2.1, 0.0, 30.73], [0.0, 2.1, 30.73], [8.38, 0.04, 32.49], [2.06, 0.05, 34.29], [8.38, 2.1, 35.07], [2.11, 2.05, 35.01], [4.15, 4.43, 36.36], [2.33, 1.47, 37.13], [2.09, 6.29, 6.72], [0.0, 4.19, 7.04], [2.1, 6.29, 8.78], [2.1, 4.19, 9.18], [8.38, 6.29, 9.17], [8.38, 4.19, 10.98], [2.1, 4.19, 12.8], [0.0, 6.29, 12.8], [2.1, 6.29, 13.19], [0.0, 4.19, 14.94], [2.1, 6.29, 15.27], [0.0, 4.19, 17.48], [2.1, 6.29, 17.82], [4.19, 8.39, 19.56], [0.0, 6.29, 19.96], [2.1, 4.19, 19.96], [2.1, 6.29, 21.76], [0.0, 6.29, 23.57], [2.1, 4.19, 23.57], [0.0, 4.19, 23.96], [2.1, 6.29, 25.71], [4.19, 8.39, 26.05], [2.1, 6.29, 28.25], [0.0, 4.19, 28.59], [2.1, 6.29, 30.34], [2.1, 4.19, 30.73], [0.0, 6.29, 30.73], [0.0, 4.16, 32.49], [2.07, 4.09, 34.39], [8.38, 6.29, 34.17], [2.08, 6.27, 34.51], [4.23, 8.14, 36.37], [2.1, 6.3, 36.55], [6.28, 2.1, 6.72], [4.19, 8.38, 7.04], [6.29, 2.1, 8.78], [6.29, 0.0, 9.18], [4.19, 2.1, 9.17], [4.19, 8.38, 10.98], [6.29, 0.0, 12.8], [4.19, 2.1, 12.8], [6.29, 2.1, 13.19], [4.19, 0.0, 14.94], [6.29, 2.1, 15.27], [4.19, 0.0, 17.48], [6.29, 2.1, 17.82], [8.39, 4.19, 19.56], [4.19, 2.1, 19.96], [6.29, 0.0, 19.96], [6.29, 2.1, 21.76], [4.19, 2.1, 23.57], [6.29, 0.0, 23.57], [4.19, 0.0, 23.96], [6.29, 2.1, 25.71], [8.39, 4.19, 26.05], [6.29, 2.1, 28.25], [4.19, 0.0, 28.59], [6.29, 2.1, 30.34], [6.29, 0.0, 30.73], [4.19, 2.1, 30.73], [4.19, 0.06, 32.5], [6.31, 0.11, 34.39], [4.19, 2.1, 34.68], [6.27, 2.15, 35.01], [8.27, 4.43, 36.5], [6.06, 2.74, 37.13], [6.28, 6.29, 6.72], [4.19, 4.19, 7.04], [6.29, 6.29, 8.78], [6.29, 4.19, 9.18], [4.19, 6.29, 9.17], [4.19, 4.19, 10.98], [6.29, 4.19, 12.8], [4.19, 6.29, 12.8], [6.29, 6.29, 13.19], [4.19, 4.19, 14.94], [6.29, 6.29, 15.27], [4.19, 4.19, 17.48], [6.29, 6.29, 17.82], [8.39, 8.39, 19.56], [4.19, 6.29, 19.96], [6.29, 4.19, 19.96], [6.29, 6.29, 21.76], [4.19, 6.29, 23.57], [6.29, 4.19, 23.57], [4.19, 4.19, 23.96], [6.29, 6.29, 25.71], [8.39, 8.39, 26.05], [6.29, 6.29, 28.25], [4.19, 4.19, 28.59], [6.29, 6.29, 30.34], [6.29, 4.19, 30.73], [4.19, 6.29, 30.73], [4.2, 4.14, 32.49], [6.32, 4.15, 34.29], [4.19, 6.29, 34.16], [6.3, 6.31, 34.51], [0.11, 8.15, 36.51], [6.28, 6.29, 36.55], [2.52, 1.28, 50.68], [1.68, 7.15, 50.88], [1.68, 7.14, 48.03], [2.52, 1.27, 48.01], [2.52, 1.27, 45.26], [1.68, 7.14, 45.26], [1.69, 7.19, 42.5], [2.51, 1.29, 42.44], [2.46, 1.39, 39.07], [1.66, 7.18, 39.66], [4.19, 6.31, 50.68], [3.36, 3.79, 50.88], [3.36, 3.79, 48.03], [4.19, 6.3, 48.01], [4.19, 6.3, 45.26], [3.35, 3.79, 45.26], [3.39, 3.74, 42.46], [4.19, 6.3, 42.54], [4.2, 6.31, 39.94], [3.37, 3.84, 39.59], [7.55, 7.99, 50.68], [6.71, 5.47, 50.88], [6.71, 5.47, 48.03], [7.55, 7.98, 48.01], [7.55, 7.98, 45.26], [6.71, 5.47, 45.26], [6.7, 5.42, 42.5], [7.52, 7.98, 42.56], [7.53, 7.95, 39.98], [6.73, 5.43, 39.67], [0.84, 4.63, 50.68], [0.0, 2.11, 50.88], [0.0, 2.11, 48.03], [0.84, 4.63, 48.01], [0.84, 4.63, 45.26], [0.0, 2.11, 45.26], [8.38, 2.11, 42.48], [0.86, 4.63, 42.56], [0.86, 4.66, 39.98], [0.0, 2.11, 39.66], [5.87, 2.95, 50.68], [5.03, 0.44, 50.88], [5.03, 0.44, 48.03], [5.87, 2.95, 48.01], [5.87, 2.95, 45.26], [5.03, 0.43, 45.26], [5.0, 0.48, 42.46], [5.87, 2.94, 42.44], [5.93, 2.84, 39.08], [5.02, 0.38, 39.59]], "relaxed_positions_A": [[2.09, 2.1, 6.72], [0.0, 8.38, 7.04], [2.1, 2.1, 8.78], [2.1, 0.0, 9.18], [8.38, 2.1, 9.17], [8.38, 8.38, 10.98], [2.1, 0.0, 12.8], [0.0, 2.1, 12.8], [2.1, 2.1, 13.19], [0.0, 0.0, 14.94], [2.1, 2.1, 15.27], [0.0, 0.0, 17.48], [2.1, 2.1, 17.82], [4.19, 4.19, 19.56], [0.0, 2.1, 19.96], [2.1, 0.0, 19.96], [2.1, 2.1, 21.76], [0.0, 2.1, 23.57], [2.1, 0.0, 23.57], [0.0, 0.0, 23.96], [2.1, 2.1, 25.71], [4.19, 4.19, 26.05], [2.1, 2.1, 28.25], [0.0, 0.0, 28.59], [2.1, 2.1, 30.34], [2.1, 0.0, 30.73], [0.0, 2.1, 30.73], [8.38, 0.05, 32.52], [2.06, 0.05, 34.24], [8.38, 2.1, 35.02], [2.11, 2.04, 35.01], [4.14, 4.43, 36.4], [2.33, 1.49, 37.1], [2.09, 6.29, 6.72], [0.0, 4.19, 7.04], [2.1, 6.29, 8.78], [2.1, 4.19, 9.18], [8.38, 6.29, 9.17], [8.38, 4.19, 10.98], [2.1, 4.19, 12.8], [0.0, 6.29, 12.8], [2.1, 6.29, 13.19], [0.0, 4.19, 14.94], [2.1, 6.29, 15.27], [0.0, 4.19, 17.48], [2.1, 6.29, 17.82], [4.19, 8.39, 19.56], [0.0, 6.29, 19.96], [2.1, 4.19, 19.96], [2.1, 6.29, 21.76], [0.0, 6.29, 23.57], [2.1, 4.19, 23.57], [0.0, 4.19, 23.96], [2.1, 6.29, 25.71], [4.19, 8.39, 26.05], [2.1, 6.29, 28.25], [0.0, 4.19, 28.59], [2.1, 6.29, 30.34], [2.1, 4.19, 30.73], [0.0, 6.29, 30.73], [0.01, 4.14, 32.52], [2.08, 4.09, 34.38], [8.38, 6.29, 34.13], [2.08, 6.28, 34.5], [4.24, 8.16, 36.4], [2.1, 6.33, 36.53], [6.28, 2.1, 6.72], [4.19, 8.38, 7.04], [6.29, 2.1, 8.78], [6.29, 0.0, 9.18], [4.19, 2.1, 9.17], [4.19, 8.38, 10.98], [6.29, 0.0, 12.8], [4.19, 2.1, 12.8], [6.29, 2.1, 13.19], [4.19, 0.0, 14.94], [6.29, 2.1, 15.27], [4.19, 0.0, 17.48], [6.29, 2.1, 17.82], [8.39, 4.19, 19.56], [4.19, 2.1, 19.96], [6.29, 0.0, 19.96], [6.29, 2.1, 21.76], [4.19, 2.1, 23.57], [6.29, 0.0, 23.57], [4.19, 0.0, 23.96], [6.29, 2.1, 25.71], [8.39, 4.19, 26.05], [6.29, 2.1, 28.25], [4.19, 0.0, 28.59], [6.29, 2.1, 30.34], [6.29, 0.0, 30.73], [4.19, 2.1, 30.73], [4.19, 0.07, 32.53], [6.31, 0.11, 34.38], [4.19, 2.1, 34.62], [6.27, 2.16, 35.01], [8.26, 4.41, 36.54], [6.05, 2.72, 37.1], [6.28, 6.29, 6.72], [4.19, 4.19, 7.04], [6.29, 6.29, 8.78], [6.29, 4.19, 9.18], [4.19, 6.29, 9.17], [4.19, 4.19, 10.98], [6.29, 4.19, 12.8], [4.19, 6.29, 12.8], [6.29, 6.29, 13.19], [4.19, 4.19, 14.94], [6.29, 6.29, 15.27], [4.19, 4.19, 17.48], [6.29, 6.29, 17.82], [8.39, 8.39, 19.56], [4.19, 6.29, 19.96], [6.29, 4.19, 19.96], [6.29, 6.29, 21.76], [4.19, 6.29, 23.57], [6.29, 4.19, 23.57], [4.19, 4.19, 23.96], [6.29, 6.29, 25.71], [8.39, 8.39, 26.05], [6.29, 6.29, 28.25], [4.19, 4.19, 28.59], [6.29, 6.29, 30.34], [6.29, 4.19, 30.73], [4.19, 6.29, 30.73], [4.19, 4.13, 32.53], [6.32, 4.14, 34.24], [4.19, 6.29, 34.13], [6.3, 6.31, 34.5], [0.12, 8.18, 36.54], [6.28, 6.26, 36.53], [2.52, 1.28, 50.69], [1.68, 7.14, 50.9], [1.68, 7.14, 48.05], [2.52, 1.27, 48.02], [2.52, 1.27, 45.28], [1.68, 7.14, 45.28], [1.69, 7.18, 42.51], [2.52, 1.28, 42.47], [2.46, 1.38, 39.09], [1.66, 7.17, 39.66], [4.2, 6.31, 50.69], [3.36, 3.79, 50.9], [3.36, 3.79, 48.05], [4.2, 6.3, 48.02], [4.2, 6.3, 45.28], [3.36, 3.79, 45.28], [3.39, 3.74, 42.47], [4.2, 6.3, 42.56], [4.2, 6.3, 39.96], [3.37, 3.83, 39.58], [7.55, 7.98, 50.69], [6.71, 5.47, 50.9], [6.71, 5.47, 48.05], [7.55, 7.98, 48.02], [7.55, 7.98, 45.28], [6.71, 5.46, 45.28], [6.7, 5.42, 42.51], [7.53, 7.98, 42.58], [7.53, 7.95, 40.0], [6.73, 5.43, 39.65], [0.84, 4.63, 50.69], [0.01, 2.11, 50.9], [0.0, 2.11, 48.05], [0.84, 4.63, 48.02], [0.84, 4.62, 45.28], [0.0, 2.11, 45.28], [8.39, 2.11, 42.48], [0.86, 4.62, 42.58], [0.86, 4.66, 40.0], [0.0, 2.11, 39.62], [5.87, 2.95, 50.69], [5.04, 0.43, 50.9], [5.04, 0.43, 48.05], [5.87, 2.95, 48.02], [5.87, 2.95, 45.28], [5.03, 0.43, 45.28], [5.0, 0.47, 42.47], [5.88, 2.93, 42.47], [5.93, 2.83, 39.1], [5.02, 0.38, 39.58]], "largest_force_eV_per_A": 0.031}, "notes_on_the_results": {"warnings": ["The Fermi level has reached r²SCAN's own conduction band, whose carriers hold it back, so the barriers are less sure. The edges are read just behind the relaxed atoms.", "A negative barrier's size isn't reliable, since the edges were corrected after the charge had settled, and the k-mesh misses the band's extremum. It means that there is little or no barrier, and that the other is about the gap.", "ScAs has few states at its Fermi level, which its faces, strain or doping can therefore move, and it's calculated without spin–orbit coupling."]}, "run_times": ["structure search with the learned potential PET-MAD and D3 (182 atoms): 415 s on 16 vCPUs (AMD EPYC).", "r²SCAN+rVV10 potentials and edges of a bulk crystal in our DFT code (11 atoms): 12 s on 16 vCPUs (AMD EPYC).", "HSE06 band edges of a bulk crystal in our DFT code (11 atoms): 8 s on 16 vCPUs (AMD EPYC).", "r²SCAN+rVV10 relaxation of a slab in our DFT code, 3 runs (50 to 182 atoms): 77 to 1,070 s each on 16 vCPUs (AMD EPYC, Intel Xeon).", "r²SCAN+rVV10 single point of a slab in our DFT code, 2 runs (132 to 182 atoms): 210 to 488 s each on 60 vCPUs (Intel Xeon).", "r²SCAN+rVV10 single point of a slab in our DFT code (50 atoms): 94 s on 16 vCPUs (Intel Xeon)."]}